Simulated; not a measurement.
{"formula": "Y2Pd3AgSi4", "space_group": "P-4m2", "property": "Bader charges", "method": {"name": "r²SCAN, with Bader's analysis of the density", "program": "our DFT code", "known_error": "In our tests on over 100 crystals, our DFT code's and VASP's mean charges of an element differed by 0.01 e in the median, and by about 0.3 e at most, in perchlorates, where our DFT code's match a calculation with all the electrons."}, "notes": ["Sites are numbered by element in the order of the structure's list, and are given only where an element's atoms differ by 0.05 e or more.", "A Bader charge is not an oxidation state: in a salt it's usually smaller, and in an alloy it also counts how the atoms share the space.", "Our own script averages the atoms' charges, and gives any maximum of the density on a bond between two like atoms of a non-metal or metalloid to those atoms.", "Electrons between the atoms, as in an electride, count as an atom's unless the density has a maximum there."], "values": {"mean_charges_e": {"Y": 1.77, "Pd": -1.27, "Ag": -0.48, "Si": 0.19}, "charges_of_unlike_sites_e": {"Pd1": -0.82, "Pd2": -1.49, "Si1": 0.44, "Si2": 0.43, "Si3": -0.06}, "mean_basin_volumes_Å3": {"Y": 15.4, "Pd": 20.8, "Ag": 18.6, "Si": 15.5}}, "structure": {"cell": {"a": 4.157, "c": 10.073}, "sites": [["Y", "2g", 0, 0.5, 0.2542], ["Pd", "1a", 0, 0, 0], ["Pd", "2g", 0, 0.5, 0.6215], ["Ag", "1b", 0.5, 0.5, 0], ["Si", "1c", 0.5, 0.5, 0.5], ["Si", "1d", 0, 0, 0.5], ["Si", "2g", 0, 0.5, 0.8583]], "relaxed_in": "r²SCAN", "starting_structure": "a guess, made by putting other elements into a known structure and scaling its cell"}, "ground_state": {"method": "r²SCAN", "program": "our DFT code", "energy_above_hull_meV_per_atom": 66, "magnetic_order": "none"}, "run_times": {"this_property": ["Our DFT code, r²SCAN single point with Bader charges (10 atoms, 486 k-points): 45 s on 4 vCPUs (Intel Xeon)."]}}